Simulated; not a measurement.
{"series": "On β-ZrF₄(100) with one added ZrF₄ unit, one Zr atom takes one py after another", "what_changes": "their number", "about": "These values are gathered from the members' own records, and the series may have further members that aren't given here. A pair of members is compared in the methods that have both. The methods disagree on it if two put it in opposite orders, each by more than any stated margin, and it's otherwise too close to tell if one is within that margin. Signs are counted likewise. A percentage is null where the mean size is within the margin. Agreement between methods doesn't show that they're right.", "quantities": [{"quantity": "the energy to take up the last ligand, in eV", "methods_and_checks": ["A model of a step in thermal atomic layer etching. Materials and reagents are varied systematically, so this pair needn't be a known or workable etch. Each value is the energy of its equation's right side less the left, so a large positive one is a very unfavourable step. What isn't in square brackets is a gas. Each gas is the one written molecule, though some would condense or form dimers, as those of Al and Ga do strongly. Plane-wave PAW DFT, with no zero-point terms. Learned potentials proposed the structures, r²SCAN+rVV10 converged them, and any other method is a single point on those. RPBE has no dispersion term, so can put a state that dispersion binds, as it does a large adsorbed molecule, far too high. This sort of step hasn't been checked against measurements on surfaces. With two or more ligands on the atom, one search alone can miss a far lower form. "], "members": [{"member": "1", "note": "[surface] + pyridine → [Zr with 1 py]. It starts from a rebuilt surface, 0.06 eV below the prepared one in r²SCAN+rVV10, in which the Zr atom has 6 F as neighbours. HSE06-D3(BJ), rev-vdW-DF2 and above all RPBE put the prepared surface below the rebuilt one, which shifts their values wherever only one side is rebuilt. With 1 py, 1 of the surface's own F has gone to a new site, and that state's energy includes this, on which the methods can differ much. py is pyridine.", "r²SCAN+rVV10": -1.63, "HSE06-D3(BJ)": -1.87, "rev-vdW-DF2": -1.77, "ωB97M-V": -1.64}, {"member": "2", "note": "[Zr with 1 py] + pyridine → [Zr with 2 py]. It starts from a rebuilt surface, 0.06 eV below the prepared one in r²SCAN+rVV10, in which the Zr atom has 6 F as neighbours. HSE06-D3(BJ), rev-vdW-DF2 and above all RPBE put the prepared surface below the rebuilt one, which shifts their values wherever only one side is rebuilt. With 1 py, 1 of the surface's own F has gone to a new site, and that state's energy includes this, on which the methods can differ much. With 2 py, 1 of the surface's own F has gone to a new site, and that state's energy includes this, on which the methods can differ much. py is pyridine.", "r²SCAN+rVV10": -1.57, "HSE06-D3(BJ)": -1.35, "rev-vdW-DF2": -1.17, "ωB97M-V": -1.55}]}, {"quantity": "the energy for the atom to leave with its ligands, in eV", "methods_and_checks": ["A model of a step in thermal atomic layer etching. Materials and reagents are varied systematically, so this pair needn't be a known or workable etch. Each value is the energy of its equation's right side less the left, so a large positive one is a very unfavourable step. What isn't in square brackets is a gas. Each gas is the one written molecule, though some would condense or form dimers, as those of Al and Ga do strongly. Plane-wave PAW DFT, with no zero-point terms. Learned potentials proposed the structures, r²SCAN+rVV10 converged them, and any other method is a single point on those. RPBE has no dispersion term, so can put a state that dispersion binds, as it does a large adsorbed molecule, far too high. This sort of step hasn't been checked against measurements on surfaces. With two or more ligands on the atom, one search alone can miss a far lower form. "], "members": [{"member": "1", "note": "[Zr with 1 py] → [vacancy] + ZrF₄(py). It starts from a rebuilt surface, 0.06 eV below the prepared one in r²SCAN+rVV10, in which the Zr atom has 6 F as neighbours. HSE06-D3(BJ), rev-vdW-DF2 and above all RPBE put the prepared surface below the rebuilt one, which shifts their values wherever only one side is rebuilt. With 1 py, 1 of the surface's own F has gone to a new site, and that state's energy includes this, on which the methods can differ much.", "r²SCAN+rVV10": 2.6, "HSE06-D3(BJ)": 2.35, "rev-vdW-DF2": 1.98, "RPBE": 0.2, "ωB97M-V": 2.63}, {"member": "2", "note": "[Zr with 2 py] → [vacancy] + ZrF₄(py)₂. It starts from a rebuilt surface, 0.06 eV below the prepared one in r²SCAN+rVV10, in which the Zr atom has 6 F as neighbours. HSE06-D3(BJ), rev-vdW-DF2 and above all RPBE put the prepared surface below the rebuilt one, which shifts their values wherever only one side is rebuilt. With 2 py, 1 of the surface's own F has gone to a new site, and that state's energy includes this, on which the methods can differ much.", "r²SCAN+rVV10": 3.14, "HSE06-D3(BJ)": 2.75, "rev-vdW-DF2": 2.25, "ωB97M-V": 3.14}]}, {"quantity": "the energy of the whole removal from this site, in eV", "methods_and_checks": ["A model of a step in thermal atomic layer etching. Materials and reagents are varied systematically, so this pair needn't be a known or workable etch. Each value is the energy of its equation's right side less the left, so a large positive one is a very unfavourable step. What isn't in square brackets is a gas. Each gas is the one written molecule, though some would condense or form dimers, as those of Al and Ga do strongly. Plane-wave PAW DFT, with no zero-point terms. Learned potentials proposed the structures, r²SCAN+rVV10 converged them, and any other method is a single point on those. RPBE has no dispersion term, so can put a state that dispersion binds, as it does a large adsorbed molecule, far too high. This sort of step hasn't been checked against measurements on surfaces. With two or more ligands on the atom, one search alone can miss a far lower form. "], "members": [{"member": "1", "note": "[surface] + pyridine → [vacancy] + ZrF₄(py). It starts from a rebuilt surface, 0.06 eV below the prepared one in r²SCAN+rVV10, in which the Zr atom has 6 F as neighbours. HSE06-D3(BJ), rev-vdW-DF2 and above all RPBE put the prepared surface below the rebuilt one, which shifts their values wherever only one side is rebuilt.", "r²SCAN+rVV10": 0.97, "ωB97M-V": 0.99}, {"member": "2", "note": "[surface] + 2 pyridine → [vacancy] + ZrF₄(py)₂. It starts from a rebuilt surface, 0.06 eV below the prepared one in r²SCAN+rVV10, in which the Zr atom has 6 F as neighbours. HSE06-D3(BJ), rev-vdW-DF2 and above all RPBE put the prepared surface below the rebuilt one, which shifts their values wherever only one side is rebuilt.", "r²SCAN+rVV10": -0.05, "rev-vdW-DF2": -0.7, "ωB97M-V": -0.05}]}, {"quantity": "the energy of the whole removal from the bulk crystal, in eV", "methods_and_checks": ["A model of a step in thermal atomic layer etching. Materials and reagents are varied systematically, so this pair needn't be a known or workable etch. Each value is the energy of its equation's right side less the left, so a large positive one is a very unfavourable step. What isn't in square brackets is a gas. Each gas is the one written molecule, though some would condense or form dimers, as those of Al and Ga do strongly. Plane-wave PAW DFT, with no zero-point terms. Learned potentials proposed the structures, r²SCAN+rVV10 converged them, and any other method is a single point on those. RPBE has no dispersion term, so can put a state that dispersion binds, as it does a large adsorbed molecule, far too high. This sort of step hasn't been checked against measurements on surfaces. With two or more ligands on the atom, one search alone can miss a far lower form. "], "members": [{"member": "1", "note": "[Zr's share of the crystal] + pyridine → ZrF₄(py).", "r²SCAN+rVV10": 1.46, "HSE06-D3(BJ)": 1.22, "rev-vdW-DF2": 0.89, "RPBE": -0.27, "ωB97M-V": 1.5}, {"member": "2", "note": "[Zr's share of the crystal] + 2 pyridine → ZrF₄(py)₂.", "r²SCAN+rVV10": 0.44, "HSE06-D3(BJ)": 0.27, "rev-vdW-DF2": -0.02, "RPBE": -0.7, "ωB97M-V": 0.46}], "agreement": {"margin": 0.03, "all methods but RPBE": {"on_each_member's_sign": {"agree": 1, "disagree": 0, "too_close_to_tell": 1}, "on_each_pair's_order": {"agree": 1, "disagree": 0}}, "all methods": {"on_each_member's_sign": {"agree": 0, "disagree": 2}, "on_each_pair's_order": {"agree": 1, "disagree": 0}}, "HSE06-D3(BJ) against r²SCAN+rVV10": {"on_each_member's_sign": {"agree": 2, "disagree": 0}, "on_each_pair's_order": {"agree": 1, "disagree": 0}, "mean_difference": -0.205, "mean_absolute_difference_as_percent_of_the_mean_size": 21.6, "mean_absolute_difference_in_changes_between_members_as_percent_of_their_mean_size": 6.9}, "rev-vdW-DF2 against r²SCAN+rVV10": {"on_each_member's_sign": {"agree": 1, "disagree": 0, "too_close_to_tell": 1}, "on_each_pair's_order": {"agree": 1, "disagree": 0}, "mean_difference": -0.515, "mean_absolute_difference_as_percent_of_the_mean_size": 54.2, "mean_absolute_difference_in_changes_between_members_as_percent_of_their_mean_size": 10.8}, "ωB97M-V against r²SCAN+rVV10": {"on_each_member's_sign": {"agree": 2, "disagree": 0}, "on_each_pair's_order": {"agree": 1, "disagree": 0}, "mean_difference": 0.03, "mean_absolute_difference_as_percent_of_the_mean_size": 3.2, "mean_absolute_difference_in_changes_between_members_as_percent_of_their_mean_size": 2.0}, "RPBE against r²SCAN+rVV10": {"on_each_member's_sign": {"agree": 0, "disagree": 2}, "on_each_pair's_order": {"agree": 1, "disagree": 0}, "mean_difference": -1.44, "mean_absolute_difference_as_percent_of_the_mean_size": 151.1, "mean_absolute_difference_in_changes_between_members_as_percent_of_their_mean_size": 57.8}}}]}